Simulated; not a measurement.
{"formula": "Y4Se7S", "space_group": "P1", "property": "orbital make-up of the electronic states", "method": {"name": "r²SCAN, with Löwdin's projections of the states", "program": "our DFT code", "known_error": "In our tests on 61 crystals, our DFT code and VASP agreed within 0.05 eV on a centre and 1 point on a share nine times in ten, but another choice of orbitals often changes a share by 10 to 60% of itself, and typically moves a centre by 0.1 eV, or by 0.3 for an early metal's d and 0.7 for a metal's p."}, "notes": ["Our DFT code projects the states on free atoms' orbitals, made orthogonal by Löwdin's method, and our own script averages over energy, so counts and shares are approximate.", "A shell's centre is the mean energy of the middle 80% of its filled states, over all its element's atoms, and its marks are the means around their 10% and 90% points. Its count includes its share of the bonds, so a formally empty shell has one too.", "Energies are from the valence-band top, and states are counted down to −17 eV. A shell may have gaps between its marks, so its centre is a mean and needn't be a level. Weight in a distant band can pull a mark far out, and the centre too.", "The shares of the highest filled and the lowest empty state are means over any states that are degenerate with them. Those within 0.3 eV can differ, since a flatter band nearby can outweigh that state.", "The rest of the states lies in shells that aren't named, such as most elements' outer s, or in no orbital, as between the atoms. Most metals' empty p shells aren't projected on, so their neighbours' counts and shares take in part of that weight.", "The d shell of Y is wide enough to take in part of the neighbours' states, so its weight in the filled states can be too high.", "These states are calculated without spin–orbit coupling, which would split Se 4p."], "caution": "The crystal's structure or ground state is in some doubt; see the notes after the results.", "values": {"filled_shells": {"Y 4d": {"electrons_per_atom": 1.8, "centre_eV": null, "lower_mark_eV": null, "upper_mark_eV": -2.0}, "Se 4p": {"electrons_per_atom": 4.5, "centre_eV": -3.5, "lower_mark_eV": -5.9, "upper_mark_eV": -1.6}, "S 3p": {"electrons_per_atom": 4.8, "centre_eV": -3.3, "lower_mark_eV": -4.8, "upper_mark_eV": -1.9}}, "shares_within_0.3_eV_of_the_valence_band_top_percent": {"Se 4p": 85, "Y 4d": 7, "S 3p": 1, "the rest": 7}, "shares_within_0.3_eV_of_the_conduction_band_bottom_percent": {"Y 4d": 89, "Se 4p": 3, "the rest": 7}, "shares_of_the_highest_filled_state_percent": {"Se 4p": 85, "Y 4d": 7, "S 3p": 1, "the rest": 7}, "shares_of_the_lowest_empty_state_percent": {"Y 4d": 92, "Se 4p": 1, "the rest": 7}}, "structure": {"cell": {"a": 4.058, "b": 8.234, "c": 8.212, "alpha": 90.2, "beta": 90.03, "gamma": 89.95}, "sites": [["Y", "1a", 0, 0, 0], ["Y", "1a", 0.048, 0.4998, 0.0102], ["Y", "1a", 0.4837, 0.7602, 0.56], ["Y", "1a", 0.5585, 0.2475, 0.5589], ["Se", "1a", 0.0297, 0.5008, 0.6534], ["Se", "1a", 0.0865, 0.2452, 0.2865], ["Se", "1a", 0.4632, 0.0058, 0.2798], ["Se", "1a", 0.5132, 0.753, 0.9127], ["Se", "1a", 0.5291, 0.2503, 0.9126], ["Se", "1a", 0.578, 0.5081, 0.282], ["Se", "1a", 0.9532, 0.7476, 0.2858], ["S", "1a", 0.0103, 0.0001, 0.6514]], "relaxed_in": "r²SCAN", "starting_structure": "a guess, made by putting other elements into another crystal's structure, and relaxing or resizing it with learned potentials"}, "ground_state": {"method": "r²SCAN", "program": "our DFT code", "energy_above_hull_meV_per_atom": 34, "magnetic_order": "none"}, "notes_on_the_results": {"notes": ["Part of Y 4d lies far down, among the s bands, which pull its lower mark down to −12.6 eV, and can pull its centre too, which comes out at −4.33 eV, so neither is given as a value.", "The remaining notes are on the crystal's structure and ground state.", "In r²SCAN, a gap as narrow as this crystal's is often half the real one, or less."]}, "run_times": {"this_property": ["Our DFT code, r²SCAN single point with density of states (12 atoms, 112 k-points, 686-point k-mesh for the density of states): 83 s on 16 vCPUs (AMD EPYC)."]}}